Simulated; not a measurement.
{"series": "Wet etching by HF with H₃O⁺, with 3 further water molecules: Si–H on cages cut from silicon", "what_changes": "the site", "about": "These values are gathered from the members' own records, and the series may have further members that aren't given here. A pair of members is compared in the methods that have both. The methods disagree on it if two put it in opposite orders, each by more than any stated margin, and it's otherwise too close to tell if one is within that margin. Signs are counted likewise. A percentage is null where the mean size is within the margin. Agreement between methods doesn't show that they're right.", "quantities": [{"quantity": "the free-energy barrier at 25 °C, in kJ/mol, as the largest rise from the separate reactants, their complex or an intermediate", "methods_and_checks": ["Each cluster is a free molecule, whose name gives the bond that breaks after a dash, or as atoms 1 and 2 of its SMILES, and one step's rate isn't a film's etch rate. The functionals' values are def2-TZVPD single points by PySCF 2.15.1, in SMD water unless another continuum is named, on B3LYP-D4's structures, which a learned potential proposed, and with B3LYP-D4's vibrations. Any CCSD(T) is Psi4 1.11's DLPNO, with MP2's correction to the basis limit and ωB97M-V's solvation. The separate reactants are the cluster alone, and the etchant with its waters, each at 1 mol/L but for water, which is pure. Every method's barrier is along the path whose top is the lowest found by ωB97M-V, though it may start from a minimum beside that path, and every method's highest free energy is on that same path, which needn't be the lowest by the other methods. These calculations missed their check against measurements. ωB97M-V's barriers are 13 kJ/mol (17%) off on average for molecules in water, and order 49 of 53 clearly different pairs rightly, but its differences are about as far off as the measured ones are large. Against films' etch rates it's 27 kJ/mol (30%) off for Si, Ge and their compounds, and 44 (54%) too low for metals' oxides. It orders only 24 of 35 clear pairs of films rightly, and wrongly makes nitride faster than silica in dilute HF, and Ge slower than Si in H₂O₂.", "The etchant's parts start together, and the cost of bringing them together from a dilute bath is left out."], "members": [{"member": "Si–H at a corner of a ten-atom cage cut from silicon and capped with H, as on a (111) face", "note": "Direct. Its zero leaves out the coming together of HF and H₃O⁺ from a dilute bath, whose free energy is +21 kJ/mol by ωB97M-V at 1 mol/L, from three waters round each.", "ωB97M-V": 143.0, "PBE0-D3(BJ)": 136.9, "r²SCAN-D4": 129.7, "LC-ωPBE-D3(BJ)": 152.0, "ωB97M-V in C-PCM": 160.1}, {"member": "SiH–H on an edge of a ten-atom cage cut from silicon and capped with H, as on a (100) face", "note": "Direct. Its zero leaves out the coming together of HF and H₃O⁺ from a dilute bath, whose free energy is +21 kJ/mol by ωB97M-V at 1 mol/L, from three waters round each.", "ωB97M-V": 98.7, "PBE0-D3(BJ)": 97.4, "r²SCAN-D4": 91.7, "LC-ωPBE-D3(BJ)": 100.4, "ωB97M-V in C-PCM": 114.2}, {"member": "Si(OH)–H on an edge of a ten-atom cage cut from silicon and capped with H, as on a (100) face", "note": "Associative. Its zero leaves out the coming together of HF and H₃O⁺ from a dilute bath, whose free energy is +21 kJ/mol by ωB97M-V at 1 mol/L, from three waters round each.", "ωB97M-V": 73.0, "PBE0-D3(BJ)": 70.1, "r²SCAN-D4": 61.9, "LC-ωPBE-D3(BJ)": 75.7, "ωB97M-V in C-PCM": 87.6}, {"member": "Si–H on the dimer of a nine-atom cage cut from Si(100) and capped with H", "note": "Direct. Its zero leaves out the coming together of HF and H₃O⁺ from a dilute bath, whose free energy is +21 kJ/mol by ωB97M-V at 1 mol/L, from three waters round each. Its record lists a doubt.", "ωB97M-V": 137.6, "PBE0-D3(BJ)": 130.3, "r²SCAN-D4": 124.4, "LC-ωPBE-D3(BJ)": 145.4, "ωB97M-V in C-PCM": 155.5}], "agreement": {"margin": 4.0, "all methods": {"on_each_member's_sign": {"agree": 4, "disagree": 0}, "on_each_pair's_order": {"agree": 6, "disagree": 0}}, "PBE0-D3(BJ) against ωB97M-V": {"on_each_member's_sign": {"agree": 4, "disagree": 0}, "on_each_pair's_order": {"agree": 6, "disagree": 0}, "mean_difference": -4.4, "mean_absolute_difference_as_percent_of_the_mean_size": 3.9, "mean_absolute_difference_in_changes_between_members_as_percent_of_their_mean_size": 8.5}, "r²SCAN-D4 against ωB97M-V": {"on_each_member's_sign": {"agree": 4, "disagree": 0}, "on_each_pair's_order": {"agree": 6, "disagree": 0}, "mean_difference": -11.2, "mean_absolute_difference_as_percent_of_the_mean_size": 9.9, "mean_absolute_difference_in_changes_between_members_as_percent_of_their_mean_size": 8.4}, "LC-ωPBE-D3(BJ) against ωB97M-V": {"on_each_member's_sign": {"agree": 4, "disagree": 0}, "on_each_pair's_order": {"agree": 6, "disagree": 0}, "mean_difference": 5.3, "mean_absolute_difference_as_percent_of_the_mean_size": 4.7, "mean_absolute_difference_in_changes_between_members_as_percent_of_their_mean_size": 10.8}, "ωB97M-V in C-PCM against ωB97M-V": {"on_each_member's_sign": {"agree": 4, "disagree": 0}, "on_each_pair's_order": {"agree": 6, "disagree": 0}, "mean_difference": 16.3, "mean_absolute_difference_as_percent_of_the_mean_size": 14.4, "mean_absolute_difference_in_changes_between_members_as_percent_of_their_mean_size": 4.6}}}, {"quantity": "the path's highest free energy above the separate reactants at 25 °C, in kJ/mol", "methods_and_checks": ["Each cluster is a free molecule, whose name gives the bond that breaks after a dash, or as atoms 1 and 2 of its SMILES, and one step's rate isn't a film's etch rate. The functionals' values are def2-TZVPD single points by PySCF 2.15.1, in SMD water unless another continuum is named, on B3LYP-D4's structures, which a learned potential proposed, and with B3LYP-D4's vibrations. Any CCSD(T) is Psi4 1.11's DLPNO, with MP2's correction to the basis limit and ωB97M-V's solvation. The separate reactants are the cluster alone, and the etchant with its waters, each at 1 mol/L but for water, which is pure. Every method's barrier is along the path whose top is the lowest found by ωB97M-V, though it may start from a minimum beside that path, and every method's highest free energy is on that same path, which needn't be the lowest by the other methods. These calculations missed their check against measurements. ωB97M-V's barriers are 13 kJ/mol (17%) off on average for molecules in water, and order 49 of 53 clearly different pairs rightly, but its differences are about as far off as the measured ones are large. Against films' etch rates it's 27 kJ/mol (30%) off for Si, Ge and their compounds, and 44 (54%) too low for metals' oxides. It orders only 24 of 35 clear pairs of films rightly, and wrongly makes nitride faster than silica in dilute HF, and Ge slower than Si in H₂O₂.", "The etchant's parts start together, and the cost of bringing them together from a dilute bath is left out."], "members": [{"member": "Si–H at a corner of a ten-atom cage cut from silicon and capped with H, as on a (111) face", "ωB97M-V": 143.0, "PBE0-D3(BJ)": 136.9, "r²SCAN-D4": 129.7, "LC-ωPBE-D3(BJ)": 152.0, "ωB97M-V in C-PCM": 160.1}, {"member": "SiH–H on an edge of a ten-atom cage cut from silicon and capped with H, as on a (100) face", "ωB97M-V": 98.7, "PBE0-D3(BJ)": 97.4, "r²SCAN-D4": 91.7, "LC-ωPBE-D3(BJ)": 100.4, "ωB97M-V in C-PCM": 114.2}, {"member": "Si(OH)–H on an edge of a ten-atom cage cut from silicon and capped with H, as on a (100) face", "ωB97M-V": 73.0, "PBE0-D3(BJ)": 70.1, "r²SCAN-D4": 61.9, "LC-ωPBE-D3(BJ)": 75.7, "ωB97M-V in C-PCM": 87.6}, {"member": "Si–H on the dimer of a nine-atom cage cut from Si(100) and capped with H", "ωB97M-V": 137.6, "PBE0-D3(BJ)": 130.3, "r²SCAN-D4": 124.4, "LC-ωPBE-D3(BJ)": 145.4, "ωB97M-V in C-PCM": 155.5}], "agreement": {"margin": 4.0, "all methods": {"on_each_member's_sign": {"agree": 4, "disagree": 0}, "on_each_pair's_order": {"agree": 6, "disagree": 0}}, "PBE0-D3(BJ) against ωB97M-V": {"on_each_member's_sign": {"agree": 4, "disagree": 0}, "on_each_pair's_order": {"agree": 6, "disagree": 0}, "mean_difference": -4.4, "mean_absolute_difference_as_percent_of_the_mean_size": 3.9, "mean_absolute_difference_in_changes_between_members_as_percent_of_their_mean_size": 8.5}, "r²SCAN-D4 against ωB97M-V": {"on_each_member's_sign": {"agree": 4, "disagree": 0}, "on_each_pair's_order": {"agree": 6, "disagree": 0}, "mean_difference": -11.2, "mean_absolute_difference_as_percent_of_the_mean_size": 9.9, "mean_absolute_difference_in_changes_between_members_as_percent_of_their_mean_size": 8.4}, "LC-ωPBE-D3(BJ) against ωB97M-V": {"on_each_member's_sign": {"agree": 4, "disagree": 0}, "on_each_pair's_order": {"agree": 6, "disagree": 0}, "mean_difference": 5.3, "mean_absolute_difference_as_percent_of_the_mean_size": 4.7, "mean_absolute_difference_in_changes_between_members_as_percent_of_their_mean_size": 10.8}, "ωB97M-V in C-PCM against ωB97M-V": {"on_each_member's_sign": {"agree": 4, "disagree": 0}, "on_each_pair's_order": {"agree": 6, "disagree": 0}, "mean_difference": 16.3, "mean_absolute_difference_as_percent_of_the_mean_size": 14.4, "mean_absolute_difference_in_changes_between_members_as_percent_of_their_mean_size": 4.6}}}]}